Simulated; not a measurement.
{"formula": "Fr4BiSbCl12", "space_group": "P4/mmm", "property": "orbital make-up of the electronic states", "method": {"name": "r²SCAN+rVV10, with Löwdin's projections of the states", "program": "our DFT code", "known_error": "In our tests on 61 crystals, our DFT code and VASP agreed within 0.05 eV on a centre and 1 point on a share nine times in ten, but another choice of orbitals often changes a share by 10 to 60% of itself, and typically moves a centre by 0.1 eV, or by 0.3 for an early metal's d and 0.7 for a metal's p."}, "notes": ["Our DFT code projects the states on free atoms' orbitals, made orthogonal by Löwdin's method, and our own script averages over energy, so counts and shares are approximate.", "A shell's centre is the mean energy of the middle 80% of its filled states, over all its element's atoms, and its marks are the means around their 10% and 90% points. Its count includes its share of the bonds, so a formally empty shell has one too.", "Energies are from the valence-band top, and states are counted down to −17 eV. A shell may have gaps between its marks, so its centre is a mean and needn't be a level. Weight in a distant band can pull a mark far out, and the centre too.", "The shares of the highest filled and the lowest empty state are means over any states that are degenerate with them. Those within 0.3 eV can differ, since a flatter band nearby can outweigh that state.", "The rest of the states lies in shells that aren't named, such as most elements' outer s, or in no orbital, as between the atoms. Most metals' empty p shells aren't projected on, so their neighbours' counts and shares take in part of that weight.", "These states are calculated without spin–orbit coupling, which would split Bi 6p and Sb 5p.", "The remaining notes are on the crystal's structure and ground state.", "Nearly all the compounds of Fr from which the hull is built are copies of like elements' compounds, so a missing competing phase is likelier than usual."], "caution": "The crystal's structure or ground state is in some doubt; see the notes after the results.", "structure": {"cell": {"a": 7.519, "c": 10.264}, "sites": [["Fr", "4i", 0, 0.5, 0.2339], ["Bi", "1a", 0, 0, 0], ["Sb", "1d", 0.5, 0.5, 0.5], ["Cl", "2g", 0, 0, 0.2656], ["Cl", "2h", 0.5, 0.5, 0.2669], ["Cl", "4j", 0.2545, 0.2545, 0], ["Cl", "4k", 0.2738, 0.2738, 0.5]], "relaxed_in": "r²SCAN+rVV10", "starting_structure": "a guess, made by putting other elements into another crystal's structure, with its cell estimated from like compounds, by learned potentials and a fit to DFT's volumes"}, "values": {"filled_shells": {"Bi 6s": {"electrons_per_atom": 2.0, "centre_eV": -8.91, "lower_mark_eV": -13.1, "upper_mark_eV": -1.3}, "Bi 6p": {"electrons_per_atom": 1.9, "centre_eV": null, "lower_mark_eV": null, "upper_mark_eV": -3.0}, "Sb 5s": {"electrons_per_atom": 0.9, "centre_eV": -9.73, "lower_mark_eV": -9.8, "upper_mark_eV": -9.7}, "Sb 5p": {"electrons_per_atom": 2.2, "centre_eV": null, "lower_mark_eV": null, "upper_mark_eV": -5.6}, "Cl 3p": {"electrons_per_atom": 5.5, "centre_eV": -2.43, "lower_mark_eV": -4.8, "upper_mark_eV": -1.2}}, "shares_within_0.3_eV_of_the_valence_band_top_percent": {"Cl 3p": 83, "Bi 6s": 15, "the rest": 1}, "shares_within_0.3_eV_of_the_conduction_band_bottom_percent": {"Cl 3p": 64, "Sb 5s": 32, "the rest": 3}, "shares_of_the_highest_filled_state_percent": {"Cl 3p": 84, "Bi 6s": 16, "the rest": 1}, "shares_of_the_lowest_empty_state_percent": {"Cl 3p": 63, "Sb 5s": 32, "Bi 6p": 1, "the rest": 4}}, "ground_state": {"method": "r²SCAN+rVV10", "program": "our DFT code", "energy_above_hull_meV_per_atom": 0, "magnetic_order": "none"}, "notes_on_the_results": {"notes": ["Part of Bi 6p lies far down, among the s bands, which pull its lower mark down to −14.1 eV, and can pull its centre too, which comes out at −4.72 eV, so neither is given as a value.", "Part of Sb 5p lies far down, among the s bands, which pull its lower mark down to −16.0 eV, and can pull its centre too, which comes out at −8.71 eV, so neither is given as a value.", "The remaining notes are on the crystal's structure and ground state.", "Spin–orbit coupling narrows the gap in r²SCAN+rVV10 little, if at all. In our tests on such compounds of Pb, Bi or Po, that gap was typically 20 to 30% narrower than HSE06's, which may itself be too wide."]}, "run_times": {"this_property": ["Our DFT code, r²SCAN+rVV10 single point with density of states (18 atoms, 48 k-points, 384-point k-mesh for the density of states): 49 s on 16 vCPUs (Intel Xeon)."]}}